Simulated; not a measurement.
{"material": "amorphous Si₄₂Mg₃₂Ta₂₆ oxide", "family": "silicate, aluminate and oxynitride glasses", "design": {"Al": 0, "Mg": 32, "Sr": 0, "La": 0, "Y": 0, "Sc": 0, "Ta": 26, "Ti": 0, "nitrogen": 0}, "nominal_atomic_percent": {"Si": 14.95, "Mg": 11.39, "Ta": 9.25, "O": 64.41}, "method": "One small cell of this glass, which a learned potential quenched from the melt. r²SCAN in the DFT code relaxed the atoms without spin, in a cell whose volume the potential had set, and HSE06 was run on the result. A gap lies between a cell's highest filled and lowest empty levels at Γ, so tail and defect states count. The formation energy is from the elements' crystals and O₂ and N₂ molecules, with no correction. The quench is many orders of magnitude faster than any real melt's, and the glass has no hydrogen or pores, so a deposited film may be denser or lighter. This composition may crystallise or unmix when it is really melted.", "check_against_measurements": "None of these values has been checked against measurements.", "atoms_in_the_cell": {"Mg": 9, "O": 53, "Si": 12, "Ta": 8}, "shows_crystalline_order": false, "formation_energy_ev_per_atom": -2.937, "r2scan_gap_ev": 4.232, "hse06_gap_ev": 5.409, "relaxation": {"converged": true, "steps": 8, "energy_change_ev": -0.214, "largest_force_left_ev_per_angstrom": 0.051}, "structure_from_the_learned_potential": {"cubic_cell_side_angstrom": 10.393, "positions_angstrom": {"Mg": [[0.928, 3.58, 6.965], [5.117, 4.853, 2.032], [3.022, 6.104, 8.162], [5.921, 9.237, 3.752], [6.088, 10.286, 0.811], [8.54, 5.082, 1.734], [2.976, 7.243, 3.5], [1.297, 8.302, 0.023], [4.328, 9.123, 7.996]], "O": [[7.637, 0.913, 1.82], [10.185, 7.188, 9.545], [2.97, 2.374, 9.117], [3.525, 8.369, 1.62], [0.611, 7.721, 1.71], [3.866, 4.126, 0.506], [5.051, 9.076, 9.887], [1.926, 9.095, 3.462], [8.495, 9.273, 0.142], [4.69, 7.823, 4.458], [5.416, 2.446, 5.197], [8.218, 0.921, 7.167], [8.687, 1.466, 9.752], [0.28, 1.871, 1.219], [4.153, 7.347, 7.081], [9.933, 7.943, 4.13], [7.937, 6.826, 0.418], [1.736, 6.434, 4.921], [9.975, 10.031, 2.53], [6.863, 0.463, 4.507], [5.397, 1.523, 10.311], [5.556, 2.49, 7.631], [5.644, 3.092, 2.585], [2.229, 1.344, 3.06], [5.287, 6.708, 0.553], [4.281, 4.571, 8.118], [4.888, 0.155, 2.611], [7.965, 8.05, 8.352], [9.276, 4.786, 9.921], [2.963, 7.448, 9.642], [1.392, 5.371, 0.313], [0.342, 1.84, 8.074], [9.262, 6.812, 6.467], [6.655, 7.262, 6.121], [3.328, 5.725, 2.323], [8.429, 3.316, 2.593], [1.763, 3.717, 2.19], [1.08, 5.231, 8.167], [6.578, 8.556, 2.038], [7.491, 5.59, 7.995], [8.001, 2.889, 4.877], [2.709, 3.356, 6.158], [2.617, 10.101, 8.06], [6.793, 5.811, 2.377], [0.106, 2.544, 3.844], [0.42, 10.104, 9.987], [5.512, 10.152, 6.845], [8.583, 3.318, 7.963], [2.701, 0.301, 0.525], [10.082, 4.314, 5.578], [9.518, 5.235, 3.488], [6.652, 3.98, 9.864], [4.893, 5.355, 5.479]], "Si": [[7.92, 4.392, 8.967], [5.062, 6.974, 5.795], [4.208, 7.898, 0.206], [0.306, 5.573, 9.533], [2.551, 4.773, 1.301], [8.668, 7.878, 9.785], [7.823, 6.936, 7.174], [6.644, 7.091, 1.433], [0.377, 8.676, 2.958], [9.08, 1.795, 8.237], [9.308, 3.637, 4.158], [1.057, 2.347, 2.578]], "Ta": [[3.105, 10.245, 2.286], [4.465, 3.707, 6.358], [6.486, 1.158, 6.318], [9.336, 0.469, 0.892], [1.846, 0.847, 9.194], [6.999, 2.135, 3.274], [10.325, 6.245, 4.977], [4.845, 3.029, 9.519]]}}, "structure_relaxed_by_dft": {"cubic_cell_side_angstrom": 10.393, "positions_angstrom": {"Mg": [[0.94, 3.584, 6.932], [5.109, 4.869, 1.997], [3.054, 6.11, 8.146], [5.947, 9.236, 3.744], [6.039, 10.273, 0.834], [8.508, 5.036, 1.74], [2.986, 7.24, 3.518], [1.312, 8.329, 10.356], [4.337, 9.148, 8.008]], "O": [[7.584, 0.907, 1.841], [10.184, 7.18, 9.522], [3.015, 2.319, 9.093], [3.508, 8.361, 1.608], [0.644, 7.736, 1.635], [3.842, 4.108, 0.509], [5.042, 9.072, 9.887], [1.926, 9.047, 3.465], [8.528, 9.268, 0.189], [4.718, 7.827, 4.462], [5.463, 2.458, 5.186], [8.213, 0.924, 7.191], [8.711, 1.474, 9.747], [0.242, 1.896, 1.254], [4.185, 7.383, 7.086], [9.908, 7.866, 4.009], [7.932, 6.829, 0.414], [1.707, 6.446, 4.949], [10.041, 10.031, 2.486], [6.877, 0.453, 4.527], [5.387, 1.534, 10.316], [5.543, 2.476, 7.639], [5.652, 3.11, 2.58], [2.21, 1.323, 3.036], [5.272, 6.694, 0.557], [4.283, 4.569, 8.08], [4.841, 0.134, 2.636], [7.964, 8.081, 8.369], [9.279, 4.777, 9.942], [2.976, 7.433, 9.63], [1.38, 5.361, 0.337], [0.352, 1.837, 8.043], [9.303, 6.872, 6.48], [6.684, 7.291, 6.125], [3.32, 5.724, 2.335], [8.422, 3.274, 2.615], [1.745, 3.721, 2.235], [1.083, 5.21, 8.178], [6.544, 8.554, 2.01], [7.518, 5.605, 7.981], [7.975, 2.921, 4.894], [2.727, 3.362, 6.133], [2.564, 10.033, 8.141], [6.792, 5.815, 2.381], [0.096, 2.525, 3.888], [0.419, 10.145, 10.028], [5.505, 10.179, 6.833], [8.602, 3.329, 7.95], [2.723, 0.309, 0.517], [10.078, 4.325, 5.584], [9.537, 5.201, 3.468], [6.66, 3.976, 9.839], [4.893, 5.383, 5.492]], "Si": [[7.932, 4.397, 8.958], [5.087, 6.993, 5.804], [4.201, 7.894, 0.21], [0.305, 5.565, 9.543], [2.54, 4.755, 1.322], [8.678, 7.887, 9.804], [7.859, 6.968, 7.185], [6.632, 7.086, 1.418], [0.392, 8.653, 2.898], [9.091, 1.804, 8.229], [9.31, 3.631, 4.182], [1.04, 2.34, 2.609]], "Ta": [[3.069, 10.224, 2.278], [4.474, 3.722, 6.345], [6.506, 1.163, 6.306], [9.296, 0.511, 0.933], [1.81, 0.853, 9.198], [6.978, 2.162, 3.305], [10.309, 6.249, 4.969], [4.833, 3.02, 9.506]]}}, "run_times": ["a learned potential's quench at 7 K/ps in LAMMPS, 4 melts to a run, 4 runs (396 to 400 atoms): 4,002 to 4,063 s each on 4 vCPUs (AMD EPYC).", "a learned potential's quench of 6 small cells in LAMMPS (82 atoms): 233 s on 4 vCPUs (AMD EPYC).", "r²SCAN relaxation, 6 runs (80 to 82 atoms): 35 to 216 s each on 16 vCPUs (AMD EPYC, Intel Xeon).", "r²SCAN single point, 6 runs (80 to 82 atoms): 6 to 12 s each on 16 vCPUs (AMD EPYC, Intel Xeon).", "HSE06 single point, 6 runs (80 to 82 atoms): 13 to 21 s each on 16 vCPUs (AMD EPYC)."]}